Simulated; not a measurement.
{"formula": "YAuAl4Ge2", "space_group": "R-3m", "property": "orbital make-up of the electronic states", "method": {"name": "r²SCAN, with Löwdin's projections of the states", "program": "our DFT code", "known_error": "In our tests on 61 crystals, our DFT code and VASP agreed within 0.05 eV on a centre and 1 point on a share nine times in ten, but another choice of orbitals often changes a share by 10 to 60% of itself, and typically moves a centre by 0.1 eV, or by 0.3 for an early metal's d and 0.7 for a metal's p."}, "notes": ["Our DFT code projects the states on free atoms' orbitals, made orthogonal by Löwdin's method, and our own script averages over energy, so counts and shares are approximate.", "A shell's centre is the mean energy of the middle 80% of its filled states, over all its element's atoms, and its marks are the means around their 10% and 90% points. Its count includes its share of the bonds, so a formally empty shell has one too.", "Energies are from the Fermi level, and states are counted down to −12 eV, or −17 for Y 4d, Al 3p, Ge 4s and Ge 4p. A shell may have gaps between its marks, so its centre is a mean and needn't be a level. Weight in a distant band can pull a mark far out, and the centre too.", "Densities of states are of both spins, and are converged to about 5%, except beside narrow peaks and in dips. Those at the Fermi level are averaged over about 0.1 eV, so beside a steep edge they take in its tail.", "The rest of the states lies in shells that aren't named, such as most elements' outer s, or in no orbital, as between the atoms. Most metals' empty p shells aren't projected on, so their neighbours' counts and shares take in part of that weight.", "The d shell of Y is wide enough to take in part of the neighbours' states, so its weight in the filled states and at the Fermi level can be too high.", "These states are calculated without spin–orbit coupling, which would split Au 5d."], "structure": {"cell": {"a": 4.206, "c": 30.967}, "sites": [["Y", "3a", 0, 0, 0], ["Au", "3b", 0, 0, 0.5], ["Al", "6c", 0, 0, 0.1925], ["Al", "6c", 0, 0, 0.4169], ["Ge", "6c", 0, 0, 0.2775]], "relaxed_in": "r²SCAN", "starting_structure": "a guess, made by putting other elements into another crystal's structure, and relaxing or resizing it with learned potentials"}, "values": {"filled_shells": {"Y 4d": {"electrons_per_atom": 2.0, "centre_eV": -3.08, "lower_mark_eV": -8.1, "upper_mark_eV": -0.6}, "Au 5d": {"electrons_per_atom": 9.5, "centre_eV": -6.94, "lower_mark_eV": -7.7, "upper_mark_eV": -5.5}, "Al 3p": {"electrons_per_atom": 2.1, "centre_eV": -4.6, "lower_mark_eV": -9.8, "upper_mark_eV": -1.3}, "Ge 4s": {"electrons_per_atom": 1.3, "centre_eV": -9.48, "lower_mark_eV": -11.1, "upper_mark_eV": -5.2}, "Ge 4p": {"electrons_per_atom": 3.2, "centre_eV": -3.44, "lower_mark_eV": -6.3, "upper_mark_eV": -1.4}}, "states_at_the_fermi_level_per_eV_per_atom": 0.18, "mean_states_per_eV_per_atom_in_ranges_from_the_fermi_level": {"−1.5 to 0 eV": 0.23, "−0.3 to 0 eV": 0.18, "0 to 0.3 eV": 0.19, "0 to 1.5 eV": 0.38}, "shares_at_the_fermi_level_percent": {"Y 4d": 32, "Al 3p": 30, "Ge 4p": 16, "Ge 4s": 2, "Au 5d": 2, "the rest": 19}, "states_at_the_fermi_level_per_eV_per_atom_of_its_element": {"Y 4d": 0.47, "Au 5d": 0.022, "Al 3p": 0.11, "Ge 4s": 0.013, "Ge 4p": 0.12}}, "ground_state": {"method": "r²SCAN", "program": "our DFT code", "energy_above_hull_meV_per_atom": 0, "magnetic_order": "none"}, "notes_on_the_results": {"notes": ["Within 1.5 eV of the Fermi level the density of states, per eV and atom and averaged over about 0.1 eV, is highest (0.68) at +1.35 eV. Within 1.5 eV of the Fermi level it is lowest (0.14) at −0.65 eV."]}, "run_times": {"this_property": ["Our DFT code, r²SCAN single point with density of states (8 atoms, 10×10×10 k-mesh, 18×18×18 k-mesh for the density of states): 26 s on 16 vCPUs (AMD EPYC)."]}}